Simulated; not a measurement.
{"property": "hyperfine couplings of a paramagnetic defect, as ESR and ENDOR would see them", "host": "bixbyite In₂O₃", "formula": "In2O3", "defect": "Re on a site of In", "symbol": "Re_In", "charge": 2, "spin_S": "1", "method": "HSE06 in the plane-wave PAW program VASP 6.6.1 (a patched build), in a supercell at a fixed spin. The starting structure and the spin came from an earlier search over sites, shapes and spins, in r²SCAN and HSE06 in our DFT code.", "no_result": "Its calculation didn't finish. So it has no couplings here, which says nothing of the real defect's.", "run_times": ["an HSE06 relaxation and hyperfine couplings in VASP, with no result as it passed its time limit: 60,004 s on 32 vCPUs (Intel Xeon)."]}